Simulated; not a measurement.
{"formula": "Hf2TiIr3", "space_group": "Immm", "property": "plasma frequency and Fermi velocity", "method": {"name": "r²SCAN", "program": "The DFT code and BoltzTraP2 26.3.1", "known_error": "In our tests on 28 metals, its plasma frequencies missed the measured ones by 13% in the median and were mostly too high, most of all in the magnets Fe and FeSn, at 1.7 and 2.6 times the measured."}, "notes": ["BoltzTraP2 interpolated the bands from 346 irreducible k-points. The sums over the Fermi surface are at 300 K, without spin–orbit coupling. The plasma frequency is Drude's, unscreened. All electrons are taken to have one mean free path λ, which isn't calculated. Correlations that make electrons heavier are left out."], "values": {"plasma_frequency_eV": 3.77, "rms_fermi_velocity_1e5_m_per_s": 5.08, "resistivity_times_mean_free_path_1e-16_ohm_m2": 18.9, "lowest_plasma_frequency_eV": 2.58, "highest_plasma_frequency_eV": 4.28, "resistivity_times_mean_free_path_along_best_axis_1e-16_ohm_m2": 15.1, "resistivity_times_mean_free_path_along_worst_axis_1e-16_ohm_m2": 37.4}, "structure": {"cell": {"a": 3.125, "b": 4.38, "c": 14.797}, "sites": [["Hf", "4i", 0, 0, 0.3259], ["Ti", "2b", 0, 0.5, 0.5], ["Ir", "2d", 0.5, 0, 0.5], ["Ir", "4i", 0, 0, 0.1397]], "relaxed_in": "r²SCAN", "starting_structure": "a guess, made by putting other elements into another crystal's structure, and relaxing or resizing it with learned potentials"}, "ground_state": {"method": "r²SCAN", "program": "dft", "energy_above_hull_meV_per_atom": 0, "magnetic_order": "none"}, "notes_on_the_results": {"notes": ["The plasma frequency is 4.28 eV along b, 4.19 along a and 2.58 along c, with a root mean square of 3.77. On their own k-mesh, these sums have 0.35 states per eV and atom at the Fermi level.", "The resistivity times λ is 15.1 × 10⁻¹⁶ Ω m² along a, 15.1 along b and 37.4 along c, with a harmonic mean of 18.9."]}, "run_times": {"this_property": ["r²SCAN single point with band energies (6 atoms, 480 k-points, bands at 142 k-points): 16 s on 4 vCPUs (AMD EPYC).", "r²SCAN single point with band energies, 2 runs (6 atoms, 480 k-points): 10 s (bands at 346 k-points) and 10 s (bands at 320 k-points) on 16 vCPUs (AMD EPYC).", "BoltzTraP2, band interpolation and Boltzmann transport, 2 runs (6 atoms, 6 bands): 6 s (142 irreducible k-points) and 7 s (346 irreducible k-points) on 4 vCPUs (AMD EPYC).", "Together these used 7.3 vCPU-minutes."]}}